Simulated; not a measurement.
{"material": "P6₃/mmc MoSe₂(0001) on R-3c AlF₃(10-11)", "family": "junctions of semiconductors and insulators", "design": {"substrate": "AlF3", "film": "MoSe2", "fit": 1}, "method": "One abrupt interface between two stoichiometric slabs in vacuum, at 0 K, with the film strained to the substrate. Indices are on the axes of each space group's standard setting. Each crystal was relaxed beforehand in r²SCAN+rVV10 in VASP. The learned potential PET-MAD ranked its faces and endings, and with D3 chose the arrangement, and but for magnetic metals and some other magnets set the film's thinning and inner displacements and each slab's far face, which DFT holds as they are. r²SCAN+rVV10 in our DFT code (PAW, 480 eV, dipole correction) relaxed up to 6 Å on each side of the interface, and the same atoms of each slab alone, for up to three pairs of endings. The values are those of the pair with the highest work of separation less the cost of its two cuts, which is the potential's less what the bare slabs gain in DFT. Band edges are those of the unstrained bulk crystals in HSE06, plus any spin–orbit shift from r²SCAN in VASP, lined up by the atoms' potentials in each slab's middle, and followed to the interface along any field there.", "check_against_measurements": {"summary": "The valence offsets were compared with published measurements on 103 pairs, whatever face was measured, and the conduction offsets on 40, many of them derived from measured gaps. They were 0.91 and 0.93 eV off (root mean square). Half of the valence offsets were within 0.38 eV, but 19 missed by over 1 eV, and the worst by 3.9 eV. Sorted afterwards, those with a face that is said to be made neutral by a partly filled plane, or with a warning of a field, did no better than predicting no change, and those with a gap of over 6 eV were about 1.2 eV off. The work and the dipole are unchecked. About a fifth of the library was added after this comparison: most of its magnets, ordered alloys and semimetals, every crystal of over 24 atoms, and those with Pr, Nd or a noble gas.", "properties": {"valence offset": {"bar": "missed, with a mean error in a change of 0.92 eV, against a bar of 0.35 and 1.76 for predicting no change", "least_change_taken_as_resolved": "0.95 eV"}, "conduction offset": {"bar": "missed, with a mean error in a change of 0.70 eV, against a bar of 0.35 and 1.42 for predicting no change", "least_change_taken_as_resolved": "0.95 eV"}}}, "known_limit": "Our DFT code often warns that a k-mesh, which is shifted off Γ, lacks the crystal's symmetry. For 107 bulk crystals with that warning, the HSE06 gaps were within 0.1 eV of VASP's. Its effect on the slabs is untested.", "warnings": ["Nothing tests how far the two crystals would react in time, or whether this interface could be grown. Other faces, endings or oxygen contents can give very different values."], "caution": "Some of these results are doubtful; see the notes after them.", "substrate": {"formula": "AlF3", "space_group": "R-3c", "lattice_lengths_A": [4.795, 4.795, 12.48], "face": "(10-11)", "cells_in_the_ending": 2, "outer_planes_before_relaxing": "F, F₂ at 0.4 Å, Al₂ at 1.0 Å, F₂ at 1.6 Å", "on_the_relaxed_bare_face": "each element's outermost atom lies at a depth of 0.0 Å for F and 1.5 Å for Al", "hse06_gap_eV": 10.75, "r2scan_rvv10_gap_without_spin_orbit_coupling_eV": 9.22, "spin_orbit_coupling_included": false, "bare_ionisation_energy_eV": 14.04, "bare_electron_affinity_eV": 3.29}, "film": {"formula": "MoSe2", "space_group": "P6_3/mmc", "lattice_lengths_A": [3.31, 3.31, 13.126], "face": "(0001)", "cells_in_the_ending": 1, "outer_planes_before_relaxing": "Se, Mo at 1.7 Å", "on_the_relaxed_bare_face": "each element's outermost atom lies at a depth of 0.0 Å for Se and 1.7 Å for Mo", "note": "The lattice lengths are the unstrained crystal's, and the bare levels the strained film's.", "hse06_gap_eV": 1.4, "r2scan_rvv10_gap_without_spin_orbit_coupling_eV": 1.0, "spin_orbit_coupling_included": true, "bare_ionisation_energy_eV": 5.35, "bare_electron_affinity_eV": 3.95}, "fit": "9 cells of MoSe₂(0001) on 4 of AlF₃(10-11), with [2-1-10] along [1-210], in 84.1 Å² and 268 atoms; the film is strained by +2.0% and −3.4% in the plane and +0.7% along its normal", "values": {"valence_offset_eV": 8.42, "conduction_offset_eV": -0.92, "work_of_separation_J_per_m2": 0.17, "shortest_distance_across_A": 3.06, "interface_dipole_eV": -0.26, "alignment": "straddling (type I), with the lower conduction edge in MoSe₂ and the higher valence edge in MoSe₂"}, "standard_errors": {}, "definitions": {"valence_offset_eV": "The film's valence edge less the substrate's.", "conduction_offset_eV": "The film's conduction edge less the substrate's.", "work_of_separation_J_per_m2": "The energy to part the interface into two relaxed slabs, with the film still strained.", "shortest_distance_across_A": "The shortest distance between an atom of the substrate and one of the film.", "interface_dipole_eV": "How far joining raises the film's levels against the substrate's, from where a common vacuum level puts them."}, "search": ["the learned potential PET-MAD, with D3's dispersion, relaxed 32 placings, and has a work of separation of 0.31 J/m² for this one", "AlF₃(10-11) is made neutral by a partly filled outer plane, and ends, before relaxing and in 2 cells of its face, in F, F₂ at 0.4 Å, Al₂ at 1.0 Å, F₂ at 1.6 Å", "MoSe₂ ends, before relaxing and in one cell of its face, in Se, Mo at 1.7 Å"], "other_endings": [], "bonding": "shortest distance across 3.06 Å (Se–F, the film's atom first); contacts within 1.17 times their covalent radii and 0.7 Å of both atoms' shortest: none", "structure": {"cell_A": [[-9.59, 0.0, 0.0], [4.795, -8.768, 0.0], [0.0, 0.0, 60.48]], "symbols": "F F F Al Al F F F F F F Al Al F F F F F F Al Al F F F F F F Al Al F F F F F F Al Al F F F F F F Al Al F F F F F F Al Al F F F F F F Al Al F F F F F F Al Al F F F F F F Al Al F F F F F F Al Al F F F F F F Al Al F F F F F F Al Al F F F F F F Al Al F F F F F F Al Al F F F F F F Al Al F F F F F F Al Al F F F F F F Al Al F F F F F F Al Al F F F F F F Al Al F F F Se Mo Se Se Mo Se Se Mo Se Se Mo Se Se Mo Se Se Mo Se Se Mo Se Se Mo Se Se Mo Se Se Mo Se Se Mo Se Se Mo Se Se Mo Se Se Mo Se Se Mo Se Se Mo Se Se Mo Se Se Mo Se Se Mo Se Se Mo Se Se Mo Se Se Mo Se Se Mo Se Se Mo Se Se Mo Se Se Mo Se Se Mo Se Se Mo Se Se Mo Se Se Mo Se Se Mo Se Se Mo Se Se Mo Se Se Mo Se Se Mo Se Se Mo Se", "substrate_atoms": 160, "positions_from_the_learned_potential_A": [[4.54, -8.57, 7.07], [0.14, -3.13, 8.35], [-2.34, -3.41, 7.16], [4.35, -7.99, 8.58], [-1.7, -3.61, 8.64], [-5.97, -4.31, 9.16], [-0.98, -5.08, 9.19], [-4.67, -6.45, 9.16], [-1.74, -2.35, 9.8], [1.38, -4.39, 10.06], [-3.34, -4.29, 9.6], [0.01, -5.33, 10.7], [-4.83, -5.07, 10.33], [-1.38, -6.22, 11.22], [-8.62, -1.73, 11.11], [-5.25, -3.81, 11.52], [-0.52, -3.84, 11.55], [-3.79, -5.88, 11.67], [-1.45, -1.5, 12.07], [-2.43, -6.78, 12.52], [0.03, -2.39, 12.53], [-3.35, -3.3, 13.12], [1.44, -3.3, 13.12], [-1.91, -5.36, 13.52], [0.48, -0.97, 13.52], [-3.35, -7.42, 13.92], [-0.96, -3.03, 13.92], [-4.8, -8.32, 14.5], [-2.4, -3.93, 14.5], [0.96, -4.83, 15.09], [-3.84, -4.83, 15.09], [-2.88, -2.51, 15.49], [-5.28, -6.89, 15.49], [-1.44, -4.57, 15.89], [-6.24, -4.57, 15.89], [-0.0, -5.47, 16.47], [-4.8, -5.47, 16.47], [-0.96, -1.99, 17.06], [-3.35, -6.37, 17.06], [0.48, -4.05, 17.46], [-4.31, -4.05, 17.46], [-0.96, -6.11, 17.86], [-5.75, -6.11, 17.86], [-2.4, -7.01, 18.44], [-0.0, -2.62, 18.44], [-3.84, -7.91, 19.03], [-1.44, -3.52, 19.03], [-0.48, -1.2, 19.43], [-2.88, -5.58, 19.43], [0.96, -3.26, 19.83], [-3.84, -3.26, 19.83], [-4.8, -8.54, 20.41], [-2.4, -4.16, 20.41], [-5.75, -5.06, 21.0], [-0.96, -5.06, 21.0], [-4.31, -7.12, 21.4], [-1.91, -2.74, 21.4], [1.44, -4.78, 21.83], [-3.34, -4.79, 21.82], [0.0, -5.68, 22.38], [-4.79, -5.7, 22.35], [-1.46, -6.56, 23.0], [0.95, -2.19, 22.93], [-5.31, -4.29, 23.34], [-0.5, -4.27, 23.43], [-3.85, -6.31, 23.8], [-1.45, -1.93, 23.8], [-2.45, -7.29, 24.31], [0.04, -2.78, 24.33], [-3.37, -3.82, 24.96], [1.48, -3.67, 24.89], [-1.88, -5.95, 25.45], [0.56, -1.41, 25.37], [-3.27, -8.01, 25.71], [-0.88, -3.42, 25.78], [2.2, -4.5, 26.28], [-2.23, -4.41, 26.1], [-1.3, -0.96, 26.96], [-2.8, -4.42, 27.63], [-4.9, -7.5, 27.43], [2.14, -4.18, 7.07], [2.53, -7.51, 8.35], [0.05, -7.8, 7.16], [1.95, -3.61, 8.58], [0.7, -8.0, 8.64], [-3.57, -8.7, 9.16], [-3.38, -0.69, 9.19], [-7.07, -2.06, 9.16], [0.66, -6.74, 9.8], [-1.02, -0.01, 10.06], [-0.94, -8.67, 9.6], [-2.39, -0.95, 10.7], [-7.22, -0.69, 10.33], [-3.78, -1.84, 11.22], [-6.23, -6.11, 11.11], [-2.86, -8.2, 11.52], [1.88, -8.23, 11.55], [-6.19, -1.5, 11.67], [0.95, -5.88, 12.07], [-4.83, -2.39, 12.52], [2.43, -6.78, 12.53], [-0.96, -7.68, 13.12], [3.84, -7.68, 13.12], [-4.31, -0.97, 13.52], [2.88, -5.36, 13.52], [-5.75, -3.03, 13.92], [1.44, -7.42, 13.92], [-7.19, -3.93, 14.5], [-0.0, -8.32, 14.5], [-1.44, -0.45, 15.09], [-6.24, -0.45, 15.09], [-0.48, -6.89, 15.49], [-7.68, -2.51, 15.49], [-3.84, -0.19, 15.89], [-8.63, -0.19, 15.89], [-2.4, -1.09, 16.47], [-7.19, -1.09, 16.47], [1.44, -6.37, 17.06], [-5.75, -1.99, 17.06], [2.88, -8.43, 17.46], [-1.91, -8.43, 17.46], [-3.35, -1.72, 17.86], [-8.15, -1.72, 17.86], [-4.8, -2.62, 18.44], [2.4, -7.01, 18.44], [-6.24, -3.52, 19.03], [0.96, -7.91, 19.03], [1.91, -5.58, 19.43], [-5.28, -1.2, 19.43], [3.35, -7.64, 19.83], [-1.44, -7.64, 19.83], [-7.19, -4.16, 20.41], [-0.0, -8.54, 20.41], [-8.15, -0.68, 21.0], [-3.35, -0.68, 21.0], [-6.71, -2.74, 21.4], [0.48, -7.12, 21.4], [-0.97, -0.4, 21.82], [-5.73, -0.41, 21.83], [-2.41, -1.31, 22.38], [-7.18, -1.32, 22.35], [-3.84, -2.22, 23.06], [3.34, -6.59, 22.93], [-2.91, -8.66, 23.31], [1.87, -8.66, 23.41], [-6.25, -1.92, 23.8], [0.96, -6.33, 23.79], [-4.88, -2.92, 24.36], [2.43, -7.2, 24.32], [-0.91, -8.18, 24.81], [3.88, -8.12, 24.84], [-4.31, -1.57, 25.49], [2.96, -5.86, 25.39], [-5.79, -3.59, 25.72], [1.55, -7.89, 25.8], [4.69, -8.73, 26.29], [0.11, -8.76, 26.05], [0.81, -5.42, 26.64], [-0.65, -8.76, 27.49], [-7.22, -3.67, 27.72], [-0.99, -7.38, 53.41], [-2.59, -8.38, 51.75], [-0.99, -7.38, 50.09], [-2.58, -8.39, 46.79], [-0.99, -7.4, 45.13], [-2.59, -8.39, 43.46], [-0.99, -7.4, 40.19], [-2.59, -8.4, 38.52], [-0.99, -7.4, 36.85], [-2.58, -8.43, 33.55], [-0.97, -7.44, 31.89], [-2.58, -8.43, 30.23], [-4.19, -7.38, 53.41], [3.8, -8.38, 51.75], [-4.19, -7.38, 50.09], [3.81, -8.39, 46.79], [-4.18, -7.4, 45.13], [3.81, -8.39, 43.46], [-4.18, -7.4, 40.19], [3.81, -8.4, 38.52], [-4.18, -7.4, 36.85], [3.82, -8.43, 33.57], [-4.19, -7.44, 31.9], [3.81, -8.44, 30.24], [2.21, -7.38, 53.41], [0.61, -8.38, 51.75], [2.2, -7.38, 50.09], [0.61, -8.39, 46.79], [2.21, -7.4, 45.13], [0.61, -8.39, 43.46], [2.21, -7.4, 40.19], [0.61, -8.4, 38.52], [2.21, -7.4, 36.85], [0.62, -8.43, 33.56], [2.23, -7.44, 31.91], [0.64, -8.43, 30.25], [-2.59, -4.46, 53.41], [-4.19, -5.45, 51.75], [-2.59, -4.46, 50.09], [-4.18, -5.47, 46.79], [-2.59, -4.48, 45.13], [-4.18, -5.47, 43.46], [-2.59, -4.48, 40.19], [-4.18, -5.48, 38.52], [-2.59, -4.48, 36.85], [-4.18, -5.51, 33.55], [-2.58, -4.51, 31.89], [-4.18, -5.52, 30.23], [-5.79, -4.46, 53.41], [2.2, -5.45, 51.75], [-5.79, -4.46, 50.09], [2.21, -5.47, 46.79], [-5.78, -4.48, 45.13], [2.21, -5.47, 43.46], [-5.78, -4.48, 40.19], [2.21, -5.48, 38.52], [-5.78, -4.48, 36.85], [2.22, -5.5, 33.55], [-5.78, -4.52, 31.89], [2.22, -5.52, 30.23], [0.61, -4.46, 53.41], [-0.99, -5.45, 51.75], [0.61, -4.46, 50.09], [-0.99, -5.47, 46.79], [0.61, -4.48, 45.13], [-0.99, -5.47, 43.46], [0.61, -4.48, 40.19], [-0.99, -5.48, 38.52], [0.61, -4.48, 36.85], [-0.98, -5.51, 33.54], [0.62, -4.51, 31.88], [-0.98, -5.51, 30.22], [-4.19, -1.54, 53.41], [-5.79, -2.53, 51.75], [-4.19, -1.54, 50.09], [-5.78, -2.55, 46.79], [-4.18, -1.55, 45.13], [-5.78, -2.55, 43.46], [-4.18, -1.56, 40.19], [-5.78, -2.55, 38.52], [-4.18, -1.56, 36.85], [-5.78, -2.59, 33.55], [-4.17, -1.58, 31.91], [-5.76, -2.58, 30.24], [-7.38, -1.54, 53.41], [0.61, -2.53, 51.75], [-7.39, -1.54, 50.09], [0.61, -2.55, 46.79], [-7.38, -1.55, 45.13], [0.61, -2.55, 43.46], [-7.38, -1.56, 40.19], [0.61, -2.55, 38.52], [-7.38, -1.56, 36.85], [0.62, -2.59, 33.55], [-7.38, -1.59, 31.89], [0.61, -2.58, 30.22], [-0.99, -1.54, 53.41], [-2.59, -2.53, 51.75], [-0.99, -1.54, 50.09], [-2.58, -2.55, 46.79], [-0.99, -1.55, 45.13], [-2.59, -2.55, 43.46], [-0.99, -1.56, 40.19], [-2.59, -2.55, 38.52], [-0.99, -1.56, 36.85], [-2.57, -2.59, 33.56], [-0.98, -1.58, 31.9], [-2.57, -2.57, 30.24]], "relaxed_positions_A": [[4.54, -8.57, 7.07], [0.14, -3.13, 8.35], [-2.34, -3.41, 7.16], [4.35, -7.99, 8.58], [-1.7, -3.61, 8.64], [-5.97, -4.31, 9.16], [-0.98, -5.08, 9.19], [-4.67, -6.45, 9.16], [-1.74, -2.35, 9.8], [1.38, -4.39, 10.06], [-3.34, -4.29, 9.6], [0.01, -5.33, 10.7], [-4.83, -5.07, 10.33], [-1.38, -6.22, 11.22], [-8.62, -1.73, 11.11], [-5.25, -3.81, 11.52], [-0.52, -3.84, 11.55], [-3.79, -5.88, 11.67], [-1.45, -1.5, 12.07], [-2.43, -6.78, 12.52], [0.03, -2.39, 12.53], [-3.35, -3.3, 13.12], [1.44, -3.3, 13.12], [-1.91, -5.36, 13.52], [0.48, -0.97, 13.52], [-3.35, -7.42, 13.92], [-0.96, -3.03, 13.92], [-4.8, -8.32, 14.5], [-2.4, -3.93, 14.5], [0.96, -4.83, 15.09], [-3.84, -4.83, 15.09], [-2.88, -2.51, 15.49], [-5.28, -6.89, 15.49], [-1.44, -4.57, 15.89], [-6.24, -4.57, 15.89], [0.0, -5.47, 16.47], [-4.8, -5.47, 16.47], [-0.96, -1.99, 17.06], [-3.35, -6.37, 17.06], [0.48, -4.05, 17.46], [-4.31, -4.05, 17.46], [-0.96, -6.11, 17.86], [-5.75, -6.11, 17.86], [-2.4, -7.01, 18.44], [0.0, -2.62, 18.44], [-3.84, -7.91, 19.03], [-1.44, -3.52, 19.03], [-0.48, -1.2, 19.43], [-2.88, -5.58, 19.43], [0.96, -3.26, 19.83], [-3.84, -3.26, 19.83], [-4.8, -8.54, 20.41], [-2.4, -4.16, 20.41], [-5.75, -5.06, 21.0], [-0.96, -5.06, 21.0], [-4.31, -7.12, 21.4], [-1.91, -2.74, 21.4], [1.43, -4.79, 21.79], [-3.34, -4.8, 21.8], [-0.0, -5.69, 22.4], [-4.79, -5.7, 22.37], [-1.46, -6.57, 23.01], [0.94, -2.18, 22.93], [-5.28, -4.27, 23.33], [-0.5, -4.25, 23.39], [-3.84, -6.32, 23.79], [-1.43, -1.94, 23.78], [-2.44, -7.29, 24.36], [0.05, -2.79, 24.35], [-3.36, -3.79, 24.99], [1.49, -3.69, 24.83], [-1.94, -5.92, 25.47], [0.57, -1.42, 25.35], [-3.31, -8.01, 25.71], [-0.88, -3.46, 25.77], [2.18, -4.51, 26.26], [-2.24, -4.39, 26.17], [-1.41, -0.98, 26.8], [-2.88, -4.36, 27.65], [-5.07, -7.44, 27.3], [2.14, -4.18, 7.07], [2.53, -7.51, 8.35], [0.05, -7.8, 7.16], [1.95, -3.61, 8.58], [0.7, -8.0, 8.64], [-3.57, -8.7, 9.16], [-3.38, -0.69, 9.19], [-7.07, -2.06, 9.16], [0.66, -6.74, 9.8], [-1.02, -0.01, 10.06], [-0.94, -8.67, 9.6], [-2.39, -0.95, 10.7], [-7.22, -0.69, 10.33], [-3.78, -1.84, 11.22], [-6.23, -6.11, 11.11], [-2.86, -8.2, 11.52], [1.88, -8.23, 11.55], [-6.19, -1.5, 11.67], [0.95, -5.88, 12.07], [-4.83, -2.39, 12.52], [2.43, -6.78, 12.53], [-0.96, -7.68, 13.12], [3.84, -7.68, 13.12], [-4.31, -0.97, 13.52], [2.88, -5.36, 13.52], [-5.75, -3.03, 13.92], [1.44, -7.42, 13.92], [-7.19, -3.93, 14.5], [0.0, -8.32, 14.5], [-1.44, -0.45, 15.09], [-6.24, -0.45, 15.09], [-0.48, -6.89, 15.49], [-7.68, -2.51, 15.49], [-3.84, -0.19, 15.89], [-8.63, -0.19, 15.89], [-2.4, -1.09, 16.47], [-7.19, -1.09, 16.47], [1.44, -6.37, 17.06], [-5.75, -1.99, 17.06], [2.88, -8.43, 17.46], [-1.91, -8.43, 17.46], [-3.35, -1.72, 17.86], [-8.15, -1.72, 17.86], [-4.8, -2.62, 18.44], [2.4, -7.01, 18.44], [-6.24, -3.52, 19.03], [0.96, -7.91, 19.03], [1.91, -5.58, 19.43], [-5.28, -1.2, 19.43], [3.35, -7.64, 19.83], [-1.44, -7.64, 19.83], [-7.19, -4.16, 20.41], [0.0, -8.54, 20.41], [-8.15, -0.68, 21.0], [-3.35, -0.68, 21.0], [-6.71, -2.74, 21.4], [0.48, -7.12, 21.4], [-0.96, -0.41, 21.8], [-5.75, -0.41, 21.8], [-2.41, -1.31, 22.4], [-7.19, -1.32, 22.37], [-3.84, -2.21, 23.06], [3.34, -6.57, 22.92], [-2.89, -8.65, 23.31], [1.87, -8.65, 23.37], [-6.23, -1.93, 23.79], [0.97, -6.34, 23.78], [-4.86, -2.92, 24.41], [2.44, -7.21, 24.33], [-0.91, -8.16, 24.87], [3.89, -8.14, 24.75], [-4.35, -1.54, 25.51], [2.98, -5.86, 25.36], [-5.78, -3.62, 25.72], [1.55, -7.92, 25.77], [4.63, -8.74, 26.27], [0.11, -8.74, 26.13], [0.8, -5.48, 26.53], [-0.72, -8.7, 27.52], [-7.37, -3.53, 27.59], [-0.98, -7.39, 53.36], [-2.58, -8.38, 51.7], [-0.98, -7.39, 50.04], [-2.57, -8.4, 46.74], [-0.98, -7.41, 45.08], [-2.57, -8.4, 43.41], [-0.98, -7.41, 40.14], [-2.57, -8.4, 38.47], [-0.98, -7.41, 36.8], [-2.56, -8.44, 33.55], [-0.97, -7.44, 31.89], [-2.57, -8.43, 30.23], [-4.18, -7.39, 53.36], [3.82, -8.38, 51.7], [-4.18, -7.39, 50.04], [3.82, -8.4, 46.74], [-4.17, -7.41, 45.08], [3.82, -8.4, 43.41], [-4.17, -7.41, 40.14], [3.82, -8.4, 38.47], [-4.17, -7.41, 36.8], [3.83, -8.44, 33.57], [-4.16, -7.45, 31.9], [3.83, -8.44, 30.25], [2.22, -7.39, 53.36], [0.62, -8.38, 51.7], [2.22, -7.39, 50.04], [0.62, -8.4, 46.74], [2.22, -7.41, 45.08], [0.62, -8.4, 43.41], [2.22, -7.41, 40.14], [0.62, -8.4, 38.47], [2.22, -7.41, 36.8], [0.63, -8.43, 33.56], [2.24, -7.44, 31.91], [0.65, -8.43, 30.25], [-2.58, -4.46, 53.36], [-4.18, -5.46, 51.7], [-2.58, -4.46, 50.04], [-4.17, -5.48, 46.74], [-2.57, -4.48, 45.08], [-4.17, -5.48, 43.41], [-2.57, -4.49, 40.14], [-4.17, -5.48, 38.47], [-2.57, -4.49, 36.8], [-4.16, -5.51, 33.56], [-2.57, -4.52, 31.89], [-4.17, -5.52, 30.23], [-5.77, -4.46, 53.36], [2.22, -5.46, 51.7], [-5.78, -4.46, 50.04], [2.22, -5.48, 46.74], [-5.77, -4.48, 45.08], [2.22, -5.48, 43.41], [-5.77, -4.49, 40.14], [2.22, -5.48, 38.47], [-5.77, -4.49, 36.8], [2.23, -5.5, 33.56], [-5.76, -4.52, 31.89], [2.23, -5.52, 30.23], [0.62, -4.46, 53.36], [-0.98, -5.46, 51.7], [0.62, -4.46, 50.04], [-0.97, -5.48, 46.74], [0.62, -4.48, 45.08], [-0.98, -5.48, 43.41], [0.62, -4.49, 40.14], [-0.98, -5.48, 38.47], [0.62, -4.49, 36.8], [-0.97, -5.51, 33.55], [0.63, -4.52, 31.88], [-0.97, -5.51, 30.22], [-4.18, -1.54, 53.36], [-5.77, -2.54, 51.7], [-4.18, -1.54, 50.04], [-5.77, -2.55, 46.74], [-4.17, -1.56, 45.08], [-5.77, -2.55, 43.41], [-4.17, -1.56, 40.14], [-5.77, -2.56, 38.47], [-4.17, -1.56, 36.8], [-5.76, -2.59, 33.56], [-4.16, -1.6, 31.9], [-5.75, -2.58, 30.23], [-7.37, -1.54, 53.36], [0.62, -2.54, 51.7], [-7.37, -1.54, 50.04], [0.62, -2.55, 46.74], [-7.37, -1.56, 45.08], [0.62, -2.55, 43.41], [-7.37, -1.56, 40.14], [0.62, -2.56, 38.47], [-7.37, -1.56, 36.8], [0.64, -2.6, 33.56], [-7.36, -1.6, 31.89], [0.62, -2.58, 30.23], [-0.98, -1.54, 53.36], [-2.58, -2.54, 51.7], [-0.98, -1.54, 50.04], [-2.57, -2.55, 46.74], [-0.98, -1.56, 45.08], [-2.57, -2.55, 43.41], [-0.98, -1.56, 40.14], [-2.57, -2.56, 38.47], [-0.98, -1.56, 36.8], [-2.57, -2.6, 33.56], [-0.97, -1.6, 31.91], [-2.56, -2.58, 30.24]], "largest_force_eV_per_A": 0.116}, "notes_on_the_results": {"warnings": ["AlF₃'s bare levels, and so the dipole, are those of its partly filled plane, and may be far from a real surface's. So may the line-up, where the crystals hardly bond.", "The joined cell has rearranged, moving an atom of F in AlF₃ by 1.5 Å, and another search could end elsewhere.", "Alone, the slab of AlF₃ has rearranged, moving an atom of F by 1.7 Å, much as in the joined cell. Its bare levels are that slab's, and the work is measured against it."]}, "run_times": ["structure search with the learned potential PET-MAD and D3 (268 atoms): 1,622 s on 16 vCPUs (AMD EPYC).", "r²SCAN+rVV10 potentials and edges of a bulk crystal in our DFT code, 2 runs (6 to 8 atoms): 5 to 9 s each on 16 vCPUs (AMD EPYC).", "HSE06 band edges of a bulk crystal in our DFT code, 2 runs (6 to 8 atoms): 9 to 10 s each on 16 vCPUs (AMD EPYC, Intel Xeon).", "r²SCAN+rVV10 relaxation of a slab in our DFT code, 3 runs (108 to 268 atoms): 182 to 1,559 s each on 16 vCPUs (AMD EPYC, Intel Xeon).", "r²SCAN+rVV10 single point of a slab in our DFT code (268 atoms): 458 s on 60 vCPUs (Intel Xeon).", "r²SCAN+rVV10 single point of a slab in our DFT code, 2 runs (108 to 160 atoms): 197 to 249 s each on 16 vCPUs (AMD EPYC)."]}